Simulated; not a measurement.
{"formula": "Ca3Sb2", "space_group": "P-3m1", "property": "Bader charges", "method": {"name": "r²SCAN+rVV10, with Bader's analysis of the density", "program": "our DFT code", "known_error": "In our tests on over 100 crystals, our DFT code's and VASP's mean charges of an element differed by 0.01 e in the median, and by about 0.3 e at most, in perchlorates, where our DFT code's match a calculation with all the electrons."}, "notes": ["A Bader charge is not an oxidation state: in a salt it's usually smaller, and in an alloy it also counts how the atoms share the space.", "Our own script averages the atoms' charges, and gives any maximum of the density on a bond between two like atoms of a non-metal or metalloid to those atoms.", "The values leave out spin–orbit coupling.", "The remaining notes are on the crystal's structure and ground state.", "Without spin–orbit coupling, a narrow gap in r²SCAN+rVV10 of a compound of Sb, Te, Hg or Tl can be too wide as well as too narrow."], "caution": "The crystal's structure or ground state is in some doubt; see the notes after the results.", "values": {"mean_charges_e": {"Ca": 1.4, "Sb": -2.1}, "mean_basin_volumes_Å3": {"Ca": 16.4, "Sb": 58.8}}, "structure": {"cell": {"a": 5.123, "c": 7.342}, "sites": [["Ca", "1a", 0, 0, 0], ["Ca", "2d", "1/3", "2/3", 0.337], ["Sb", "2d", "1/3", "2/3", 0.7779]], "relaxed_in": "r²SCAN+rVV10", "starting_structure": "a guess, made by putting other elements into another crystal's structure, and relaxing or resizing it with learned potentials"}, "ground_state": {"method": "r²SCAN+rVV10", "program": "our DFT code", "energy_above_hull_meV_per_atom": 31, "magnetic_order": "none"}, "notes_on_the_results": {"notes": ["The remaining notes are on the crystal's structure and ground state.", "Another structure of this formula, one built by analogy with a form of Ca₂CdSb₂, in space group Pnma, lies 28 meV per atom below the crystal."]}, "run_times": {"this_property": ["Our DFT code, r²SCAN+rVV10 single point with Bader charges (5 atoms, 288 k-points): 12 s on 4 vCPUs (AMD EPYC)."]}}